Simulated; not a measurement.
{"formula": "Y2As4O9", "space_group": "P-1", "property": "infrared spectrum", "method": {"name": "r²SCAN, from the harmonic vibrations at Γ and the Born charges", "program": "dft", "known_error": "In our tests of r²SCAN on 200 measured infrared and Raman lines of 41 crystals, half of the frequencies were within 1.6% and nine in ten within 7%, soft ones worst, but no intensity was compared with a measurement."}, "notes": ["By symmetry, the optical modes are 45Ag, seen in Raman spectra alone; and 42Au, seen in infrared spectra alone.", "Only a few kinds of bond are examined in naming a mode's motion, so it may also stretch others.", "The lines are at their harmonic, transverse frequencies. Stability away from Γ wasn't calculated. Intensities are areas, averaged over directions and for a mole of the formula as it's written. A relative one has the largest as 100, and is null where symmetry forbids the line. Only the main shares of the kinetic energy are given.", "The remaining notes are on the crystal's structure and ground state.", "The gap in r²SCAN is typically 20 to 30% too narrow, by our tests."], "caution": "Some of these results are doubtful; see the notes after them.", "structure": {"cell": {"a": 6.7, "b": 7.444, "c": 9.613, "alpha": 95.73, "beta": 104.07, "gamma": 104.51}, "sites": [["Y", "2i", 0.2224, 0.0318, 0.409], ["Y", "2i", 0.2565, 0.5594, 0.3813], ["As", "2i", 0.1849, 0.2714, 0.0715], ["As", "2i", 0.2433, 0.4177, 0.7112], ["As", "2i", 0.3077, 0.8525, 0.7047], ["As", "2i", 0.3212, 0.743, 0.0846], ["O", "2i", 0.014, 0.729, 0.3332], ["O", "2i", 0.1001, 0.829, 0.0004], ["O", "2i", 0.1249, 0.6041, 0.645], ["O", "2i", 0.1274, 0.966, 0.6232], ["O", "2i", 0.1774, 0.5156, 0.1223], ["O", "2i", 0.2189, 0.247, 0.2528], ["O", "2i", 0.3427, 0.3743, 0.559], ["O", "2i", 0.3745, 0.8426, 0.2644], ["O", "2i", 0.4103, 0.8296, 0.5505]], "relaxed_in": "r²SCAN", "starting_structure": "a guess, made by putting other elements into another crystal's structure, and relaxing or resizing it with learned potentials"}, "values": {"infrared_active_lines": 42, "strongest_line_cm-1": 614, "its_intensity_km_per_mol": 1412, "total_intensity_km_per_mol": 10911, "highest_polar_longitudinal_frequency_cm-1": 857, "lines": [{"frequency_cm-1": 27, "symmetry": "Au", "relative_intensity": 1, "raman_active": false, "kinetic_energy": "As 49%, O 41%"}, {"frequency_cm-1": 59, "symmetry": "Ag", "relative_intensity": null, "raman_active": true, "kinetic_energy": "As 59%, O 40%"}, {"frequency_cm-1": 73, "symmetry": "Ag", "relative_intensity": null, "raman_active": true, "kinetic_energy": "Y 40%, As 34%, O 26%"}, {"frequency_cm-1": 87, "symmetry": "Ag", "relative_intensity": null, "raman_active": true, "kinetic_energy": "As 56%, O 27%, Y 18%"}, {"frequency_cm-1": 87, "symmetry": "Au", "relative_intensity": 2, "raman_active": false, "kinetic_energy": "As 50%, O 28%, Y 22%"}, {"frequency_cm-1": 92, "symmetry": "Au", "relative_intensity": 2, "raman_active": false, "kinetic_energy": "Y 37%, As 32%, O 31%"}, {"frequency_cm-1": 97, "symmetry": "Ag", "relative_intensity": null, "raman_active": true, "kinetic_energy": "As 53%, O 28%, Y 19%"}, {"frequency_cm-1": 102, "symmetry": "Au", "relative_intensity": 2, "raman_active": false, "kinetic_energy": "As 45%, O 43%"}, {"frequency_cm-1": 104, "symmetry": "Ag", "relative_intensity": null, "raman_active": true, "kinetic_energy": "As 43%, Y 36%, O 20%"}, {"frequency_cm-1": 113, "symmetry": "Au", "relative_intensity": 0, "raman_active": false, "kinetic_energy": "As 40%, Y 35%, O 26%"}, {"frequency_cm-1": 121, "symmetry": "Ag", "relative_intensity": null, "raman_active": true, "kinetic_energy": "As 43%, Y 29%, O 28%"}, {"frequency_cm-1": 122, "symmetry": "Ag", "relative_intensity": null, "raman_active": true, "kinetic_energy": "As 59%, Y 22%, O 20%"}, {"frequency_cm-1": 126, "symmetry": "Ag", "relative_intensity": null, "raman_active": true, "kinetic_energy": "As 62%, O 29%"}, {"frequency_cm-1": 127, "symmetry": "Au", "relative_intensity": 4, "raman_active": false, "kinetic_energy": "As 36%, Y 32%, O 31%"}, {"frequency_cm-1": 140, "symmetry": "Ag", "relative_intensity": null, "raman_active": true, "kinetic_energy": "As 42%, O 33%, Y 25%"}, {"frequency_cm-1": 140, "symmetry": "Au", "relative_intensity": 1, "raman_active": false, "kinetic_energy": "O 51%, As 38%"}, {"frequency_cm-1": 143, "symmetry": "Au", "relative_intensity": 0, "raman_active": false, "kinetic_energy": "As 57%, O 25%, Y 18%"}, {"frequency_cm-1": 144, "symmetry": "Ag", "relative_intensity": null, "raman_active": true, "kinetic_energy": "As 46%, Y 27%, O 26%"}, {"frequency_cm-1": 148, "symmetry": "Ag", "relative_intensity": null, "raman_active": true, "kinetic_energy": "As 42%, O 33%, Y 25%"}, {"frequency_cm-1": 151, "symmetry": "Au", "relative_intensity": 5, "raman_active": false, "kinetic_energy": "As 53%, O 35%"}, {"frequency_cm-1": 156, "symmetry": "Ag", "relative_intensity": null, "raman_active": true, "kinetic_energy": "As 45%, Y 35%, O 20%"}, {"frequency_cm-1": 159, "symmetry": "Ag", "relative_intensity": null, "raman_active": true, "kinetic_energy": "Y 47%, As 30%, O 23%"}, {"frequency_cm-1": 167, "symmetry": "Au", "relative_intensity": 4, "raman_active": false, "kinetic_energy": "As 46%, Y 33%, O 22%"}, {"frequency_cm-1": 169, "symmetry": "Ag", "relative_intensity": null, "raman_active": true, "kinetic_energy": "As 45%, O 33%, Y 22%"}, {"frequency_cm-1": 184, "symmetry": "Au", "relative_intensity": 4, "raman_active": false, "kinetic_energy": "Y 52%, As 28%, O 20%"}, {"frequency_cm-1": 184, "symmetry": "Ag", "relative_intensity": null, "raman_active": true, "kinetic_energy": "O 41%, Y 34%, As 25%"}, {"frequency_cm-1": 190, "symmetry": "Au", "relative_intensity": 12, "raman_active": false, "kinetic_energy": "As 47%, O 33%, Y 20%"}, {"frequency_cm-1": 201, "symmetry": "Au", "relative_intensity": 2, "raman_active": false, "kinetic_energy": "O 39%, Y 33%, As 28%"}, {"frequency_cm-1": 204, "symmetry": "Au", "relative_intensity": 12, "raman_active": false, "kinetic_energy": "O 56%, As 31%"}, {"frequency_cm-1": 204, "symmetry": "Ag", "relative_intensity": null, "raman_active": true, "kinetic_energy": "O 44%, As 37%, Y 19%"}, {"frequency_cm-1": 211, "symmetry": "Ag", "relative_intensity": null, "raman_active": true, "kinetic_energy": "As 57%, O 30%"}, {"frequency_cm-1": 214, "symmetry": "Ag", "relative_intensity": null, "raman_active": true, "kinetic_energy": "O 50%, As 42%"}, {"frequency_cm-1": 228, "symmetry": "Au", "relative_intensity": 10, "raman_active": false, "kinetic_energy": "As 38%, Y 31%, O 31%"}, {"frequency_cm-1": 232, "symmetry": "Au", "relative_intensity": 1, "raman_active": false, "kinetic_energy": "O 54%, As 25%, Y 20%"}, {"frequency_cm-1": 236, "symmetry": "Au", "relative_intensity": 8, "raman_active": false, "kinetic_energy": "O 38%, As 35%, Y 27%", "motion": "bends As₄O₈ groups"}, {"frequency_cm-1": 240, "symmetry": "Ag", "relative_intensity": null, "raman_active": true, "kinetic_energy": "Y 59%, As 21%, O 20%", "motion": "stretches Y–O"}, {"frequency_cm-1": 247, "symmetry": "Au", "relative_intensity": 16, "raman_active": false, "kinetic_energy": "O 59%, Y 24%, As 17%", "motion": "stretches Y–O"}, {"frequency_cm-1": 248, "symmetry": "Ag", "relative_intensity": null, "raman_active": true, "kinetic_energy": "Y 55%, As 27%, O 18%", "motion": "stretches Y–O"}, {"frequency_cm-1": 262, "symmetry": "Au", "relative_intensity": 19, "raman_active": false, "kinetic_energy": "O 67%, As 17%, Y 16%", "motion": "bends As₂O₅ groups"}, {"frequency_cm-1": 264, "symmetry": "Ag", "relative_intensity": null, "raman_active": true, "kinetic_energy": "O 85%", "motion": "bends As₄O₈ groups"}, {"frequency_cm-1": 265, "symmetry": "Ag", "relative_intensity": null, "raman_active": true, "kinetic_energy": "O 78%", "motion": "bends As₂O₅ groups"}, {"frequency_cm-1": 276, "symmetry": "Ag", "relative_intensity": null, "raman_active": true, "kinetic_energy": "O 75%, As 17%"}, {"frequency_cm-1": 279, "symmetry": "Au", "relative_intensity": 12, "raman_active": false, "kinetic_energy": "O 49%, As 30%, Y 20%"}, {"frequency_cm-1": 287, "symmetry": "Au", "relative_intensity": 13, "raman_active": false, "kinetic_energy": "O 66%, As 24%", "motion": "bends As₄O₈ groups"}, {"frequency_cm-1": 288, "symmetry": "Ag", "relative_intensity": null, "raman_active": true, "kinetic_energy": "O 67%, Y 17%, As 16%", "motion": "stretches Y–O"}, {"frequency_cm-1": 300, "symmetry": "Au", "relative_intensity": 24, "raman_active": false, "kinetic_energy": "O 85%", "motion": "stretches Y–O"}, {"frequency_cm-1": 317, "symmetry": "Ag", "relative_intensity": null, "raman_active": true, "kinetic_energy": "O 82%", "motion": "bends As₄O₈ groups"}, {"frequency_cm-1": 325, "symmetry": "Ag", "relative_intensity": null, "raman_active": true, "kinetic_energy": "O 89%", "motion": "stretches Y–O"}, {"frequency_cm-1": 325, "symmetry": "Au", "relative_intensity": 10, "raman_active": false, "kinetic_energy": "O 74%, As 24%", "motion": "bends As₄O₈ groups"}, {"frequency_cm-1": 339, "symmetry": "Ag", "relative_intensity": null, "raman_active": true, "kinetic_energy": "O 81%, As 16%", "motion": "bends As₂O₅ groups"}, {"frequency_cm-1": 342, "symmetry": "Au", "relative_intensity": 41, "raman_active": false, "kinetic_energy": "O 79%, As 19%", "motion": "bends As₄O₈ groups"}, {"frequency_cm-1": 354, "symmetry": "Au", "relative_intensity": 12, "raman_active": false, "kinetic_energy": "O 77%, As 18%", "motion": "bends As₂O₅ groups"}, {"frequency_cm-1": 367, "symmetry": "Au", "relative_intensity": 27, "raman_active": false, "kinetic_energy": "O 87%", "motion": "bends As₄O₈ groups"}, {"frequency_cm-1": 368, "symmetry": "Ag", "relative_intensity": null, "raman_active": true, "kinetic_energy": "O 81%, As 19%", "motion": "bends As₄O₈ groups"}, {"frequency_cm-1": 384, "symmetry": "Ag", "relative_intensity": null, "raman_active": true, "kinetic_energy": "O 92%", "motion": "bends As₂O₅ groups"}, {"frequency_cm-1": 395, "symmetry": "Au", "relative_intensity": 31, "raman_active": false, "kinetic_energy": "O 89%", "motion": "bends As₂O₅ groups"}, {"frequency_cm-1": 406, "symmetry": "Ag", "relative_intensity": null, "raman_active": true, "kinetic_energy": "O 71%, As 27%", "motion": "bends As₄O₈ groups"}, {"frequency_cm-1": 410, "symmetry": "Au", "relative_intensity": 16, "raman_active": false, "kinetic_energy": "O 91%", "motion": "bends As₂O₅ groups"}, {"frequency_cm-1": 419, "symmetry": "Ag", "relative_intensity": null, "raman_active": true, "kinetic_energy": "O 89%", "motion": "bends As₂O₅ groups"}, {"frequency_cm-1": 429, "symmetry": "Au", "relative_intensity": 6, "raman_active": false, "kinetic_energy": "O 65%, As 35%", "motion": "stretches As–O"}, {"frequency_cm-1": 445, "symmetry": "Ag", "relative_intensity": null, "raman_active": true, "kinetic_energy": "O 80%, As 19%"}, {"frequency_cm-1": 448, "symmetry": "Au", "relative_intensity": 9, "raman_active": false, "kinetic_energy": "O 87%", "motion": "bends As₂O₅ groups"}, {"frequency_cm-1": 457, "symmetry": "Ag", "relative_intensity": null, "raman_active": true, "kinetic_energy": "O 84%, As 16%", "motion": "bends As₂O₅ groups"}, {"frequency_cm-1": 488, "symmetry": "Au", "relative_intensity": 55, "raman_active": false, "kinetic_energy": "O 89%", "motion": "bends As₂O₅ groups"}, {"frequency_cm-1": 489, "symmetry": "Ag", "relative_intensity": null, "raman_active": true, "kinetic_energy": "O 92%", "motion": "bends As₂O₅ groups"}, {"frequency_cm-1": 509, "symmetry": "Au", "relative_intensity": 44, "raman_active": false, "kinetic_energy": "O 78%, As 21%", "motion": "stretches As–O"}, {"frequency_cm-1": 524, "symmetry": "Ag", "relative_intensity": null, "raman_active": true, "kinetic_energy": "O 79%, As 20%", "motion": "stretches As–O"}, {"frequency_cm-1": 541, "symmetry": "Au", "relative_intensity": 14, "raman_active": false, "kinetic_energy": "O 84%, As 16%", "motion": "stretches As–O"}, {"frequency_cm-1": 553, "symmetry": "Ag", "relative_intensity": null, "raman_active": true, "kinetic_energy": "O 85%", "motion": "stretches As–O"}, {"frequency_cm-1": 592, "symmetry": "Ag", "relative_intensity": null, "raman_active": true, "kinetic_energy": "O 94%", "motion": "stretches As–O antisymmetrically"}, {"frequency_cm-1": 596, "symmetry": "Ag", "relative_intensity": null, "raman_active": true, "kinetic_energy": "O 89%", "motion": "stretches As–O"}, {"frequency_cm-1": 602, "symmetry": "Au", "relative_intensity": 2, "raman_active": false, "kinetic_energy": "O 91%", "motion": "stretches As–O"}, {"frequency_cm-1": 614, "symmetry": "Au", "relative_intensity": 100, "raman_active": false, "kinetic_energy": "O 86%", "motion": "stretches As–O"}, {"frequency_cm-1": 634, "symmetry": "Au", "relative_intensity": 91, "raman_active": false, "kinetic_energy": "O 90%", "motion": "stretches As–O"}, {"frequency_cm-1": 636, "symmetry": "Ag", "relative_intensity": null, "raman_active": true, "kinetic_energy": "O 85%, As 15%", "motion": "stretches As–O antisymmetrically"}, {"frequency_cm-1": 657, "symmetry": "Au", "relative_intensity": 5, "raman_active": false, "kinetic_energy": "O 88%", "motion": "stretches As–O antisymmetrically"}, {"frequency_cm-1": 668, "symmetry": "Ag", "relative_intensity": null, "raman_active": true, "kinetic_energy": "O 87%", "motion": "stretches As–O"}, {"frequency_cm-1": 684, "symmetry": "Ag", "relative_intensity": null, "raman_active": true, "kinetic_energy": "O 87%", "motion": "stretches As–O"}, {"frequency_cm-1": 697, "symmetry": "Au", "relative_intensity": 75, "raman_active": false, "kinetic_energy": "O 87%", "motion": "stretches As–O"}, {"frequency_cm-1": 778, "symmetry": "Ag", "relative_intensity": null, "raman_active": true, "kinetic_energy": "O 87%", "motion": "stretches As–O"}, {"frequency_cm-1": 782, "symmetry": "Au", "relative_intensity": 14, "raman_active": false, "kinetic_energy": "O 89%", "motion": "stretches As–O"}, {"frequency_cm-1": 791, "symmetry": "Au", "relative_intensity": 28, "raman_active": false, "kinetic_energy": "O 90%", "motion": "stretches As–O"}, {"frequency_cm-1": 804, "symmetry": "Au", "relative_intensity": 9, "raman_active": false, "kinetic_energy": "O 90%", "motion": "stretches As–O"}, {"frequency_cm-1": 808, "symmetry": "Ag", "relative_intensity": null, "raman_active": true, "kinetic_energy": "O 92%", "motion": "stretches As–O"}, {"frequency_cm-1": 811, "symmetry": "Ag", "relative_intensity": null, "raman_active": true, "kinetic_energy": "O 90%", "motion": "stretches As–O"}, {"frequency_cm-1": 823, "symmetry": "Au", "relative_intensity": 29, "raman_active": false, "kinetic_energy": "O 90%", "motion": "stretches As–O"}, {"frequency_cm-1": 845, "symmetry": "Ag", "relative_intensity": null, "raman_active": true, "kinetic_energy": "O 89%", "motion": "stretches As–O"}]}, "ground_state": {"method": "r²SCAN", "program": "dft", "energy_above_hull_meV_per_atom": 8, "magnetic_order": "none"}, "notes_on_the_results": {"notes": ["The second strongest line, at 634 cm⁻¹, is 91% as strong as the strongest, so a small error could make them change places.", "The Born charges, as means over directions and each element's atoms, are 3.96 for Y, 2.68 for As and −2.07 for O. A line's dipole needn't follow from the mean Born charges, since their principal values run from 3.30 to 4.77 for Y, from 1.91 to 3.83 for As and from −4.16 to −0.82 for O."]}, "run_times": {"this_property": ["r²SCAN DFPT Γ-point phonons, permittivity and Born charges with their ground state (30 atoms, 24 k-points, further k-points of its own for the field's response): 3.4 min on 16 vCPUs (Intel Xeon)."]}}